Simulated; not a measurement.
{"formula": "GaVS2", "space_group": "P-6m2", "property": "orbital make-up of the electronic states", "method": {"name": "r²SCAN, with Löwdin's projections of the states", "program": "our DFT code", "known_error": "In our tests on 61 crystals, our DFT code and VASP agreed within 0.05 eV on a centre and 1 point on a share nine times in ten, but another choice of orbitals often changes a share by 10 to 60% of itself, and typically moves a centre by 0.1 eV, or by 0.3 for an early metal's d and 0.7 for a metal's p."}, "notes": ["Our DFT code projects the states on free atoms' orbitals, made orthogonal by Löwdin's method, and our own script averages over energy, so counts and shares are approximate.", "A shell's centre is the mean energy of the middle 80% of its filled states, over all its element's atoms, and its marks are the means around their 10% and 90% points. Its count includes its share of the bonds, so a formally empty shell has one too.", "Energies are from the Fermi level, and states are counted down to −17 eV. A shell may have gaps between its marks, so its centre is a mean and needn't be a level. Weight in a distant band can pull a mark far out, and the centre too.", "Densities of states are of both spins, and are converged to about 5%, except beside narrow peaks and in dips. Those at the Fermi level are averaged over about 0.1 eV, so beside a steep edge they take in its tail.", "The rest of the states lies in shells that aren't named, such as most elements' outer s, or in no orbital, as between the atoms. Most metals' empty p shells aren't projected on, so their neighbours' counts and shares take in part of that weight."], "values": {"filled_shells": {"Ga 4s": {"electrons_per_atom": 1.3, "centre_eV": -5.39, "lower_mark_eV": -8.8, "upper_mark_eV": -1.1}, "Ga 4p": {"electrons_per_atom": 1.6, "centre_eV": null, "lower_mark_eV": null, "upper_mark_eV": -0.8}, "V 3d": {"electrons_per_atom": 4.0, "centre_eV": -2.5, "lower_mark_eV": -7.1, "upper_mark_eV": -0.4}, "S 3p": {"electrons_per_atom": 4.4, "centre_eV": -4.09, "lower_mark_eV": -6.4, "upper_mark_eV": -1.9}}, "states_at_the_fermi_level_per_eV_per_atom": 0.42, "mean_states_per_eV_per_atom_in_ranges_from_the_fermi_level": {"−1.5 to 0 eV": 0.43, "−0.3 to 0 eV": 0.38, "0 to 0.3 eV": 0.36, "0 to 1.5 eV": 0.27}, "shares_at_the_fermi_level_percent": {"V 3d": 53, "S 3p": 18, "Ga 4s": 15, "Ga 4p": 9, "the rest": 6}, "states_at_the_fermi_level_per_eV_per_atom_of_its_element": {"Ga 4s": 0.24, "Ga 4p": 0.15, "V 3d": 0.88, "S 3p": 0.15}}, "structure": {"cell": {"a": 3.141, "c": 8.096}, "sites": [["Ga", "1a", 0, 0, 0], ["V", "1d", "1/3", "2/3", 0.5], ["S", "2g", 0, 0, 0.32]], "relaxed_in": "r²SCAN", "starting_structure": "a guess, made by putting other elements into a structure that a learned potential had relaxed, and scaling its cell"}, "ground_state": {"method": "r²SCAN", "program": "our DFT code", "energy_above_hull_meV_per_atom": 264, "magnetic_order": "none"}, "notes_on_the_results": {"notes": ["Part of Ga 4p lies far down, among the s bands, which pull its lower mark down to −11.5 eV, and can pull its centre too, which comes out at −3.89 eV, so neither is given as a value.", "Within 1.5 eV of the Fermi level the density of states, per eV and atom and averaged over about 0.1 eV, is highest (0.98) at the upper end of that range. Within 1.5 eV of the Fermi level it is lowest (0.13) at +0.85 eV."]}, "run_times": {"this_property": ["Our DFT code, r²SCAN single point with density of states (4 atoms, 845 k-points, 4,608-point k-mesh for the density of states): 24 s on 4 vCPUs (AMD EPYC)."]}}